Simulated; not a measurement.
{"reaction": "ScCp3 + HCOOH → Sc(HCOO)Cp2 + CpH", "what": "Protolysis in the gas: the HCOO of HCOOH takes the place of Cp on Sc, and that leaves with its H.", "abbreviations": {"CpH": "cyclopentadiene, C5H6", "Cp": "cyclopentadienyl, C5H5", "HCOO": "formate"}, "about": "One reaction of two uncharged molecules in the gas. The first is a precursor for atomic layer or chemical vapour deposition, a fragment of one or the product of its earlier exchanges, and the other a co-reactant, etchant, by-product or radical that it may meet. Such reactions run where doses overlap, and are only analogues of those on a surface. The reaction was listed by rule, so the same pair may react faster in another way, and its molecules may never have been made. Each is taken as a monomer, though some, such as BH3 and many of Al's, dimerise. Formulas show which atoms are joined, and no multiple bonds.", "method": {"program": "PySCF 2.15.1, in Gaussian basis sets with density fitting. Elements beyond Kr have scalar-relativistic core potentials, and lighter ones no relativity.", "search": "The learned potential OrbMol-v2 searched each molecule's shapes, conformers and spins. It sought the path from random guesses with the bonds half made, and by drawing the free molecules together, and followed each saddle down on both sides. Isomers of one complex are taken to interconvert freely.", "structures": "The lowest few forms of each molecule and the lowest path's saddles were relaxed in ωB97X-D3(BJ), in def2-TZVP with def2-SVP on C and H. So were that path's intermediates, and the reactants' complex and the deepest one where the potential binds them by over 34 kJ/mol, in one whole spin. That functional also gave the harmonic vibrations (by finite differences), the dipoles, the Mayer bond orders and the Hirshfeld charges, whose free atoms are spherical, spin-restricted Hartree–Fock ones.", "energies": "Single points on those structures in def2-TZVPD, with no counterpoise correction. ωB97M-V is the main method, and each molecule has the spin that is lowest in it. Open shells are unrestricted, and so is a singlet saddle, pair's complex or molecule with a partly filled d shell, where ωB97X-D3(BJ) finds that lower. Those states were tested for stability only in that functional, from which the others start. The d⁰ molecules of Cr, Ru and Os were tested too, unless a doubt says otherwise, but are taken as open shells only where all four functionals prefer that by 8 kJ/mol or more, since exact exchange favours it. Other singlet molecules are restricted and untested. r²SCAN has no exact exchange, and usually puts barriers too low. Spin–orbit coupling is left out, but for the levels of free O, OH and halogen atoms, which are from separate first-order PBE0 runs in our DFT code.", "thermal_terms": "Ideal gases at 1 bar, of rigid rotors with unscaled harmonic vibrations, each in one conformer. The entropy of modes under about 100 cm⁻¹ is damped by Grimme's formula. All the methods share these terms.", "rates": "Transition-state theory from the free reactants over each saddle, with Eckart's tunnelling. That is in series with their meeting, as hard spheres 5 Å across, and with the products' parting, by detailed balance with such a meeting (or for a single product, with its falling apart at kT/h). They're forward rates, in the limit of high pressure, with any complex in a steady state. An error of 10 kJ/mol changes one eightfold at 300 °C. The shared entropies' error can be tenfold too, and isn't in the spread."}, "known_errors": ["Against measurements on small molecules, ωB97M-V missed three of our five marks. Its reaction enthalpies are off by 7 kJ/mol on average (8%) in 27 cases with no transition metal, which passed, and by 20 (24%) in 14 with one, which missed. Its 16 rates of abstraction are off threefold on average, which passed. Its 12 other rates are off twentyfold, and their changes between like cases by 106%, which missed. The worst are its only two of transition metals: Ti(NMe2)4 with NH3 is ten million times too slow, for no known reason, and Fe(CO)4 with H2, which changes spin, 20,000 times too fast. Its 20 activation energies are off by 7 kJ/mol (42%), which missed. In that order CCSD(T), which lacks that Ti case, is off by 6%, 16%, elevenfold, eightfold and 21%. Four more cases have no calculated rate. Nearly all the rates are of silanes and germanes, and none is of Mo, W, Ru, Rh or Ir, nor of an exchange between centres, a silylation, an addition to an oxo or a transfer of O.", "In 47 random cases with a rate, most of them small, a separate search from other random starts gave one over ten times higher in 1 (2%), by 300,000 times, and over ten times lower in 2.", "DFT refines only the potential's lowest saddle for a stage, unless that fails. "], "molecules": {"ScCp3": {"spin": "singlet", "reacting_bonds": ["Sc–C 2.51 Å, order 0.34; summed over that group's 5 donor atoms, 1.66"], "charges_e": ["Sc +0.43"], "dipole_D": 0.01, "symmetry_number": 3}, "HCOOH": {"spin": "singlet", "reacting_bonds": ["H–O 0.97 Å, order 0.95"], "dipole_D": 1.52, "symmetry_number": 1}, "Sc(HCOO)Cp2": {"spin": "singlet", "reacting_bonds": ["Sc–O 2.19 Å, order 0.54; summed over that group's 2 donor atoms, 1.07"], "charges_e": ["Sc +0.45"], "dipole_D": 0.6, "symmetry_number": 2}, "CpH": {"spin": "singlet", "reacting_bonds": ["H–C 1.11 Å, order 0.92"], "dipole_D": 0.49, "symmetry_number": 2}}, "reaction_enthalpy_at_298_K_kJ_mol": {"ωB97M-V": -127.7, "PW6B95-D3(BJ)": -112.7, "PBE0-D3(BJ)": -120.8, "r²SCAN-D4": -129.6, "range": "16.9 kJ/mol, 14% of their mean size", "signs": "agree"}, "of_which_zero_point_kJ_mol": -3.3, "reaction_entropy_at_298_K_J_mol_K": 19.3, "ωB97M-V_reaction_free_energy_at_1_bar_kJ_mol": {"100 °C": -134.8, "200 °C": -136.5, "300 °C": -138.2, "400 °C": -139.8}, "paths": [{"whole_spin": "singlet", "tries": 208, "path": "The lowest found. A lower one may exist.", "stages": [{"saddle_between": "the reactants' complex and the products' complex, by descents on the potential, whose saddle is like this one", "imaginary_mode_cm-1": "1226i", "enthalpy_over_the_free_reactants_at_298_K_kJ_mol": {"ωB97M-V": -50.1, "PW6B95-D3(BJ)": -43.3, "PBE0-D3(BJ)": -60.2, "r²SCAN-D4": -73.1, "range": "29.8 kJ/mol, 53% of their mean size", "signs": "agree"}, "of_which_zero_point_kJ_mol": -10.9, "entropy_at_298_K_J_mol_K": -160.0, "parting": ["Sc–C 2.68 Å, order 0.30; summed over that group's 5 donor atoms, 0.64", "H–O 1.18 Å, order 0.49"], "forming": ["Sc–O 2.15 Å, order 0.42", "H–C 1.48 Å, order 0.40"], "charge_on_the_first_reactants_atoms_e": 0.01, "structure_Å": "Sc 0.00 0.00 0.00; C 0.70 -2.35 -0.20; H 0.33 -3.08 0.53; C 1.88 -1.58 -0.07; H 2.59 -1.61 0.76; C 2.00 -0.79 -1.24; H 2.81 -0.09 -1.45; C 0.88 -1.03 -2.06; H 0.64 -0.54 -3.00; C 0.08 -2.01 -1.41; H -0.86 -2.42 -1.79; C -0.70 1.38 1.94; H -0.71 2.46 1.82; C -1.76 0.49 1.68; H -2.76 0.77 1.35; C -1.30 -0.83 1.92; H -1.89 -1.74 1.80; C 0.04 -0.75 2.35; H 0.68 -1.59 2.62; C 0.42 0.61 2.35; H 1.41 1.00 2.60; C -1.45 1.99 -2.67; H -1.48 3.04 -2.95; C -1.71 0.90 -3.58; H -1.55 0.94 -4.66; C -2.15 -0.19 -2.87; H -2.37 -1.18 -3.27; C -2.23 0.17 -1.48; H -2.64 -0.46 -0.68; C -1.85 1.52 -1.36; H -1.91 2.14 -0.47; O 1.12 1.80 -0.33; C 1.60 2.40 -1.31; H 2.51 3.01 -1.16; O 1.15 2.37 -2.50; H 0.02 2.03 -2.56"}], "lowest_complexes_found": [{"what": "the reactants' complex", "enthalpy_over_the_free_reactants_at_298_K_kJ_mol": {"ωB97M-V": -56.8, "PW6B95-D3(BJ)": -46.2, "PBE0-D3(BJ)": -61.7, "r²SCAN-D4": -66.7, "range": "20.5 kJ/mol, 35% of their mean size", "signs": "agree"}, "entropy_at_298_K_J_mol_K": -155.9, "parting": ["Sc–C 2.43 Å, order 0.52; summed over that group's 5 donor atoms, 0.76", "H–O 1.02 Å, order 0.80"], "forming": ["Sc–O 2.17 Å, order 0.31", "H–C 1.86 Å, order 0.17"], "charge_on_the_first_reactants_atoms_e": -0.14}]}], "rates": {"°C": [100, 200, 300, 400], "log10_rate_constant_cm3_per_molecule_and_s": {"ωB97M-V": [-9.5, -9.6, -10.1, -10.6], "PW6B95-D3(BJ)": [-9.5, -10.0, -10.7, -11.1], "PBE0-D3(BJ)": [-9.4, -9.4, -9.6, -9.9], "r²SCAN-D4": [-9.4, -9.4, -9.4, -9.4], "range": [0.1, 0.6, 1.3, 1.7]}, "ωB97M-V_log10_chance_per_collision": [0.0, -0.2, -0.8, -1.3], "ωB97M-V_limited_at_300_°C_by": "a saddle", "ωB97M-V_tunnelling_factor_at_the_highest_saddle": [1.0, 1.0, 1.0, 1.0]}, "doubts": ["Some of these results are doubtful; see the notes after them."], "notes_on_the_results": {"doubts": ["Its highest saddle lies below the free reactants in electronic energy, where transition-state theory overstates the rate. No barrier was sought on the way into the complex before it."]}, "run_times": ["search over shapes, conformers and spins, with the learned potential OrbMol-v2, 2 runs (25 to 31 atoms): 106 to 232 s each on 16 vCPUs (AMD EPYC, Intel Xeon).", "ωB97X-D3(BJ) relaxations and vibrations, and single points in four functionals, in PySCF, 2 runs (25 to 31 atoms): 2,720 to 3,483 s each on 16 vCPUs (AMD EPYC).", "search over shapes, conformers and spins, with the learned potential OrbMol-v2, 2 runs (5 to 11 atoms): 20 to 21 s each on 4 vCPUs (AMD EPYC).", "ωB97X-D3(BJ) relaxations and vibrations, and single points in four functionals, in PySCF, 2 runs (5 to 11 atoms): 63 to 154 s each on 4 vCPUs (AMD EPYC).", "search for a reaction's path, with the learned potential OrbMol-v2, 2 runs (36 atoms): 2,858 to 3,200 s each on 16 vCPUs (AMD EPYC).", "ωB97X-D3(BJ) saddle search and vibrations, and single points in four functionals, in PySCF (36 atoms): 10,989 s on 16 vCPUs (Intel Xeon).", "ωB97X-D3(BJ) relaxation of a complex, its vibrations, and single points in four functionals, in PySCF (36 atoms): 9,779 s on 16 vCPUs (AMD EPYC)."]}